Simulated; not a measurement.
{"title": "The binding of Pt–N pairs in NiSi", "host": {"structure": "MnP type", "space_group": "Pnma (62)", "sites_in_the_supercell": 96, "its_shortest_side_Å": 11.1}, "method": "Plane-wave PAW DFT in VASP 6.6.1, at 0 K and with no zero-point energy, in one periodic supercell of the ideal crystal. The learned potential PET-MAD proposed starts, and r²SCAN relaxed them. PBEsol and RPBE are single points on those structures, scaled to each one's own volume, and might themselves prefer others. All three share r²SCAN's corrections for a denser k-mesh and for elastic images. Relaxations were at a fixed lattice, at 420 eV on a 3×3×3 Γ-centred mesh. The pairs' began shaken, and any symmetry that they nearly ended with was then made exact. The guests' values are from final single points at 500 eV, on a 4×4×4 shifted mesh, with Gaussian smearing of 0.2 eV extrapolated to none. The denser mesh is 6×6×6 shifted, with r²SCAN's density held, so VASP warns of its stress and forces, which aren't used. The ratios of the host's axes are r²SCAN's in our DFT code, another code. The potential relaxed 25 placings of the pair, and r²SCAN 4 of those: the nearest few, and the potential's lowest. So a lower form, or a bound one further apart, can have been missed. Sites are compared without the correction for images, in the limit where the host is rich in Si, and another composition can favour another site. No run with a guest had spin.", "definitions": "A binding energy is the total energy of the two lone guests' cells, less that of the pair's cell and the perfect one, so it's positive where they attract. It's corrected for each cell's elastic energy with its periodic images, by point dipoles in an anisotropic continuum, from r²SCAN's stresses and stiffness in all three methods. Each guest is on the site that r²SCAN found lowest for it alone, of those listed as tried, and may shift in a pair. Only the lowest place of each sort is given, and another, such as a second kind of void, can lie within 0.03 eV. The host lacks only the atoms that the guests replace. No further vacancy, antisite or third guest takes part, and nothing precipitates, though any of those may lie far lower. Spins are collinear, with no spin–orbit coupling. A relaxation volume is that by which the free crystal would swell, and a moment is that in the atom's own sphere. A guest's neighbours are the host's atoms up to 0.35 Å beyond its nearest. A lone guest's offset of under 0.1 Å from its site may only be left from a shaken start.", "lab_check": "Pairs in compounds haven't been checked against measurements.", "known_errors": "The cell's size is probably the largest error. Going from 108 to 256 atoms moved r²SCAN's binding energy of the closest pair by 0.004 eV (2%) for Al–Al in Cu and 0.005 (10%) for Cu–Cu in Al, but by 0.08 (48%) for Ti–O in Al, whose greatest fell by 0.06 (60%). So one of under about 0.1 eV may be the cell's, even where the methods agree. Relaxing at the coarser settings can leave 0.02 eV, which is 20% of a weak binding of 0.1 eV. In five cases, denser meshes moved r²SCAN's by up to 0.024 eV (at most 14% of a case's largest), and the other two methods', with the shared correction, by up to 0.04 (at most 42%). In two, a higher cutoff with harder datasets moved them by up to 0.008 eV (5%). Those tests moved a lone guest's relaxation volume by up to 1.3 Å³ (20%). A harder search with the same potential, from another seed, found no lower pair in 6 of 6 cases. All these tests were in Al or Cu, but for one of the self-consistent mesh in Mo. Halving the smearing moves a binding energy by 0.005 eV on average (5% of a weak one), and by up to 0.025. No second code has repeated these values.", "host's_volume_per_atom_Å³": {"r²SCAN": 11.9, "PBEsol": 11.84, "RPBE": 12.47}, "lone_guests_in_r²SCAN": {"Pt": {"site": "in place of Ni", "other_sites_tried_eV_above_it": {"in place of Si": 2.3, "started between the sites, but a host atom then left its own site": 1.84}, "neighbours_Å": "1 Si at 2.36, 2 Si at 2.40, 3 Si at 2.48, 1 Ni at 2.65, 1 Ni at 2.69", "off_its_site_Å": 0.03, "Bader_charge": -1.63, "relaxation_volume_Å³": 7.1, "principal_elastic_dipoles_eV": [7.5, 7.9, 8.6]}, "N": {"site": "off-centre in a vacancy of Ni", "other_sites_tried_eV_above_it": {"off-centre in a vacancy of Si": 1.86, "between the sites": 0.76}, "neighbours_Å": "1 Si at 1.80, 2 Si at 1.82, 1 Ni at 1.93", "off_its_site_Å": 1.03, "Bader_charge": -2.19, "relaxation_volume_Å³": 3.0, "principal_elastic_dipoles_eV": [-0.8, -0.2, 9.9]}}, "pairs": [{"distance_Å": 3.27, "binding_energy_eV": {"r²SCAN": -0.111, "PBEsol": -0.1, "RPBE": -0.071}, "of_which_the_corrections_eV": {"for_images": 0.008, "to_the_densest_mesh": 0.001}, "r²SCAN": {"their_sites'_distance_Å": 2.69, "shared_neighbours": 1, "change_in_relaxation_volume_Å³": 0.3, "host's_largest_move_Å": 0.39, "Pt": {"neighbours_Å": "1 Si at 2.38, 1 Si at 2.39, 2 Si at 2.40, 1 Si at 2.44, 1 Si at 2.45, 1 Ni at 2.62, 1 Ni at 2.65, 1 Ni at 2.69", "off_its_site_Å": 0.12, "Bader_charge": -1.75}, "N": {"neighbours_Å": "1 Si at 1.80, 1 Si at 1.81, 1 Si at 1.82, 1 Ni at 1.93", "off_its_site_Å": 1.03, "Bader_charge": -2.19}}}, {"distance_Å": 3.44, "binding_energy_eV": {"r²SCAN": 0.357, "PBEsol": 0.324, "RPBE": 0.309}, "of_which_the_corrections_eV": {"for_images": 0.005, "to_the_densest_mesh": -0.001}, "r²SCAN": {"their_sites'_distance_Å": 2.65, "shared_neighbours": 0, "change_in_relaxation_volume_Å³": -0.7, "host's_largest_move_Å": 0.51, "Pt": {"neighbours_Å": "1 Si at 2.34, 2 Si at 2.37, 1 Si at 2.48, 2 Si at 2.52", "off_its_site_Å": 0.08, "Bader_charge": -1.66}, "N": {"neighbours_Å": "1 Si at 1.80, 2 Si at 1.82, 1 Ni at 1.93", "off_its_site_Å": 1.01, "Bader_charge": -2.18}}}, {"distance_Å": 3.45, "binding_energy_eV": {"r²SCAN": 0.136, "PBEsol": 0.117, "RPBE": 0.119}, "of_which_the_corrections_eV": {"for_images": 0.014, "to_the_densest_mesh": 0.0}, "r²SCAN": {"their_sites'_distance_Å": 3.34, "shared_neighbours": 1, "change_in_relaxation_volume_Å³": -0.1, "host's_largest_move_Å": 0.48, "Pt": {"neighbours_Å": "1 Si at 2.38, 1 Si at 2.39, 1 Si at 2.41, 1 Si at 2.43, 1 Si at 2.47, 1 Si at 2.51, 1 Ni at 2.65, 1 Ni at 2.69, 1 Ni at 2.70", "off_its_site_Å": 0.08, "Bader_charge": -1.66}, "N": {"neighbours_Å": "1 Si at 1.80, 2 Si at 1.81, 1 Ni at 1.93", "off_its_site_Å": 1.03, "Bader_charge": -2.19}}}, {"distance_Å": 3.56, "binding_energy_eV": {"r²SCAN": 0.063, "PBEsol": 0.046, "RPBE": 0.052}, "of_which_the_corrections_eV": {"for_images": 0.011, "to_the_densest_mesh": -0.002}, "r²SCAN": {"their_sites'_distance_Å": 3.85, "shared_neighbours": 1, "change_in_relaxation_volume_Å³": 0.0, "host's_largest_move_Å": 0.48, "Pt": {"neighbours_Å": "1 Si at 2.37, 2 Si at 2.40, 1 Si at 2.44, 1 Si at 2.48, 1 Si at 2.52, 1 Ni at 2.66, 1 Ni at 2.68", "off_its_site_Å": 0.1, "Bader_charge": -1.59}, "N": {"neighbours_Å": "2 Si at 1.80, 1 Si at 1.82, 1 Ni at 1.93", "off_its_site_Å": 1.03, "Bader_charge": -2.2}}}], "greatest_binding_energy_of_these_eV": {"r²SCAN": 0.357, "PBEsol": 0.324, "RPBE": 0.309}, "the_methods'_agreement": {"the_closest_form": "repels in r²SCAN, PBEsol and RPBE", "each_method's_lowest_form": "attracts in r²SCAN, PBEsol and RPBE", "methods_that_prefer_another_form_than_r²SCAN's_by_over_0.02_eV": "none"}, "pairing_constant": {"about": "The number of pairs over the product of the lone guests' numbers, all three counted per host atom, in a dilute solution at equilibrium. It's summed over the listed forms that bind, each by its number of orientations, and has no vibrational or magnetic entropy, so it's good only to an order of magnitude at best. It's less sure where a lone guest rattles on its site, as F does in Cu, whose 24 orientations could as well count as one. The guests may not move fast enough to reach it.", "log10_at_100_°C": {"r²SCAN": 5.1, "PBEsol": 4.7, "RPBE": 4.5}, "log10_at_400_°C": {"r²SCAN": 3.0, "PBEsol": 2.8, "RPBE": 2.7}}, "atoms_near_r²SCAN's_lowest_pair_Å": "Pt 0.00 0.00 0.00; N -3.43 0.00 0.28; Si -3.66 0.00 2.07; Si -3.46 1.59 -0.59; Si -3.46 -1.59 -0.59; Ni -5.32 0.00 -0.12; Si -1.47 0.00 -1.82; Si -0.92 1.76 1.30; Si -0.92 -1.76 1.30; Si 0.96 0.00 2.28; Si 1.73 1.72 -0.63; Si 1.73 -1.72 -0.63; Ni 2.64 0.00 0.67; Ni 0.02 1.75 -2.14; Ni 0.02 -1.75 -2.14; Si -6.04 1.65 1.23; Si -6.04 -1.65 1.23; Ni -2.54 1.82 2.86; Ni -2.54 -1.82 2.86; Ni 0.09 -3.39 -0.03; Ni 0.09 3.39 -0.03", "doubts": ["Some of these results are doubtful; see the notes after them."], "notes_on_the_results": {"doubts": ["Alone, N is in effect an interstitial bound to a vacancy, so part of a binding may be to the vacancy."]}, "run_times": ["a reference's energy against its size, by r²SCAN in VASP, 3 runs (4 to 8 atoms): 200 to 847 s each on 32 vCPUs (AMD EPYC).", "a reference's energy against its size, by PBEsol in VASP (8 atoms): 581 s on 32 vCPUs (AMD EPYC).", "a reference's energy against its size, by RPBE in VASP (8 atoms): 678 s on 32 vCPUs (AMD EPYC).", "a relaxation by r²SCAN at the quick settings, in VASP, 22 runs (96 to 97 atoms): 1,809 to 19,510 s each on 32 vCPUs (AMD EPYC, Intel Xeon).", "the strained host, for its stiffness, by r²SCAN in VASP, 6 runs (8 atoms): 1,081 to 1,292 s each on 32 vCPUs (AMD EPYC).", "tests of the perfect cell for a distortion and a moment, by r²SCAN in VASP (96 atoms): 10,578 s on 32 vCPUs (AMD EPYC).", "a single point by r²SCAN at the final settings, and on a denser mesh with its density held, in VASP, 11 runs (96 to 97 atoms): 3,361 to 17,504 s each on 32 vCPUs (AMD EPYC, Intel Xeon).", "a search with the learned potential PET-MAD, 11 runs: 50 to 223 s each on 8 vCPUs (AMD EPYC, Intel Xeon).", "a single point by PBEsol at the final settings, in VASP, 7 runs (96 atoms): 637 to 3,489 s each on 32 vCPUs (AMD EPYC, Intel Xeon).", "a single point by RPBE at the final settings, in VASP, 7 runs (96 atoms): 925 to 2,968 s each on 32 vCPUs (AMD EPYC, Intel Xeon)."]}